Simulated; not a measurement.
{"formula": "Sc2PdSe", "space_group": "Cmcm", "property": "Bader charges", "method": {"name": "r²SCAN, with Bader's analysis of the density", "program": "our DFT code", "known_error": "In our tests on over 100 crystals, our DFT code's and VASP's mean charges of an element differed by 0.01 e in the median, and by about 0.3 e at most, in perchlorates, where our DFT code's match a calculation with all the electrons."}, "notes": ["A Bader charge is not an oxidation state: in a salt it's usually smaller, and in an alloy it also counts how the atoms share the space.", "Our own script averages the atoms' charges, and gives any maximum of the density on a bond between two like atoms of a non-metal or metalloid to those atoms.", "Electrons between the atoms, as in an electride, count as an atom's unless the density has a maximum there."], "structure": {"cell": {"a": 3.675, "b": 21.646, "c": 3.959}, "sites": [["Sc", "4c", 0, 0.0653, 0.25], ["Sc", "4c", 0, 0.3226, 0.25], ["Pd", "4c", 0, 0.4531, 0.25], ["Se", "4c", 0, 0.193, 0.25]], "relaxed_in": "r²SCAN", "starting_structure": "a guess, made by putting other elements into a known structure and scaling its cell"}, "values": {"mean_charges_e": {"Sc": 1.61, "Pd": -1.74, "Se": -1.48}, "mean_basin_volumes_Å3": {"Sc": 11.4, "Pd": 27.5, "Se": 28.4}}, "ground_state": {"method": "r²SCAN", "program": "our DFT code", "energy_above_hull_meV_per_atom": 46, "magnetic_order": "none"}, "run_times": {"this_property": ["Our DFT code, r²SCAN single point with Bader charges (8 atoms, 640 k-points): 48 s on 4 vCPUs (Intel Xeon)."]}}